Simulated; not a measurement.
{"property": "binding of a point defect to a dislocation", "host": "Ir", "host_structure": "fcc", "dislocation": "1/2⟨110⟩ 60° dislocation", "burgers_vector": "1/2⟨110⟩, 2.71 Å long", "line": "⟨110⟩", "glide_plane": "{111}", "defect": "Au in place of Ir", "series": ["Substitutes for Ir, and its vacancy, at the 1/2⟨110⟩ 60° dislocation in Ir, by defect", "Au in place of Ir at the dislocations of Ir, by dislocation", "Substitutional Au at the 1/2⟨110⟩ 60° dislocation in fcc elements, by host"], "definition": "The defect's energy in the perfect crystal less that at its best place found at the core, each over the same cell without it, so that a positive value means attraction. The defect is defined by the atoms added and removed, and may take any shape.", "cell": "A periodic cell of 630 atoms, 8.1 Å long along the line, has two straight dislocations of opposite sign. Each lies 24 Å from the nearest other, and the cell was strained to cancel its mean normal stresses across the line, which leaves shear stresses of up to 2.5 GPa. Like dislocations repeat every 41 Å on a glide plane, which makes a split or spread core narrower than a lone one. One dislocation takes the defect.", "method": "Plane-wave PAW DFT in our DFT code, at 0 K, with no vibrations or spin–orbit coupling. Every run has a cutoff of 330 eV (the middle of its fade, and below the program's default for many elements), with our DFT code's larger frozen core for Ir, and Gaussian smearing of 0.25 eV. PBEsol relaxed the structures, at its own lattice. The values in r²SCAN and RPBE are single points on those, scaled to each one's own volume. Each supercell's energy follows our DFT code's search for lower electronic states, magnetic ones included. The reference is a perfect supercell of 243 atoms with the same length along the line. Forces are under 0.02 eV/Å, with the atoms over 11 Å across the line from the defect held, on a 1×1×2 k-mesh that is shifted by a quarter step. Half-shifted meshes of 2×2×8 and 3×3×8 in the two cells, run from the same moments with no new search, change PBEsol's binding by +0.02 eV, which is added to each method's value. They also decide between places within 0.08 eV.", "search": "At the core the learned potential PET-MAD made 42 relaxations, from unlike sites and from random leaps. DFT relaxed 5 structures: the lowest of those and some sites picked for their strain or bonding. The perfect crystal was searched likewise, with 1 in DFT.", "known_errors": "This kind of calculation narrowly missed its check against measurements. r²SCAN gave 9 of 13 bindings within a factor of 1.5 (median error 18%), while H in Al, N in Fe, O in Ta and Ag in Al were 36 to 70% too weak. Differences between like cases had 13 of 16 signs right, but a median error of 53%, where 50% was allowed. That covers only the hosts Al, Fe, Ni, Cu, Ag, Ta and W. In a test with embedded-atom potentials, this cell bound a vacancy 15% more strongly in Al and 26% more strongly in Cu than a cell over twice as wide. In 5 DFT repeats, a line at least half as long again changed the binding by 0.015 eV (3%) on average. In 11 random cases, a search twice as wide and from another seed changed none by over 0.03 eV (3%). On nine bindings in Al, Cu, Mo and W, eight of them in smaller cells, r²SCAN in VASP differed by 0.012 eV (2%) on average, and by at most 0.035 eV (9%). On 27 in Al, Nb and Ta it differed by 0.029 eV (4%) on average, and most for Fe, whose moments differed too: by 0.12 eV (14%) in Ta, and by 0.23 eV in Nb, where our DFT code found no binding. In 58 tests of r²SCAN, PBEsol and RPBE on small cells, these settings gave forces within 0.5% of those at 600 eV with the default cores.", "binding_energy_eV": {"PBEsol": 0.76, "r²SCAN": 0.81, "RPBE": 0.77}, "agreement": "All find attraction. They span 0.05 eV, or 6% of their mean size.", "by_place": {"about": "PBEsol's binding at each unlike place that it relaxed, on the relaxations' mesh, plus the finer meshes' change of the best place's binding. So the other rows can be 0.1 eV off.", "columns": ["x from the core's middle (Å)", "y", "the clean site's volume (% over the crystal's)", "nearest atoms", "binding (eV)"], "rows": [[-3.4, 1.3, 8.2, "13 Ir at 2.67–3.19 Å", 0.76], [4.2, 1.4, 5.4, "12 Ir at 2.70–3.17 Å", 0.68], [-3.5, -0.9, -2.1, "11 Ir at 2.61–2.84 Å", 0.19], [0.2, -12.1, -0.2, "12 Ir at 2.74–2.77 Å", 0.04, "between the dislocations"], [-2.8, -3.2, -3.2, "12 Ir at 2.64–2.82 Å", -0.15]]}, "structures_in_PBEsol": {"about": "Of the main states. Atoms are given in Å from the guest, with z along the line, and at the core y normal to {111}. The crystal's nearest neighbours are 2.71 Å apart. A Löwdin charge depends on its basis, and suits only a comparison of the two places.", "clean_core": {"atoms_unlike_the_crystal's_by_common_neighbour_analysis_in_2.71_ang_of_line": {"hcp": 7, "other": 3}}, "at_the_core": {"ang_from_the_core's_middle": 3.7, "side": "away from the extra half-plane (stretched)", "clean_site's_Voronoi_volume_percent_over_the_crystal's": 8.2, "nearest_atoms": "13 Ir at 2.67–3.19 Å", "ang_off_its_site": 0.05, "host_atoms_that_moved_over_0.3_bonds": 0, "Lowdin_charge_e": 0.48, "moment_added_to_the_cell_muB": 0.0, "atoms": ["Au 0.00 0.00 0.00", "Ir -0.07 -2.35 1.26", "Ir -0.86 2.21 -1.28", "Ir 0.05 0.00 2.74", "Ir 0.06 -0.02 -2.75", "Ir -0.07 -2.35 -1.47", "Ir -0.86 2.20 1.47", "Ir 1.75 2.17 0.14", "Ir -2.65 0.05 1.36", "Ir -2.66 0.05 -1.37", "Ir 2.68 -0.03 -1.35", "Ir 2.68 -0.02 1.39", "Ir 2.15 -2.28 -0.12", "Ir -2.29 -2.22 -0.08", "Ir 1.66 2.12 -2.56", "Ir 1.66 2.13 2.83", "Ir -3.26 2.29 0.07", "Ir 2.14 -2.28 2.58"]}, "in_the_perfect_crystal": {"nearest_atoms": "12 Ir at 2.74–2.75 Å", "ang_off_its_site": 0.0, "host_atoms_that_moved_over_0.3_bonds": 0, "Lowdin_charge_e": 0.54, "moment_added_to_the_cell_muB": 0.0, "atoms": ["Au 0.00 0.00 0.00", "Ir 0.00 0.00 2.74", "Ir 0.00 0.00 -2.74", "Ir -2.38 0.00 -1.37", "Ir 2.38 0.00 1.37", "Ir -0.79 2.25 -1.37", "Ir -2.38 0.00 1.37", "Ir 2.39 0.00 -1.37", "Ir -0.80 2.25 1.37", "Ir 0.79 -2.25 1.37", "Ir 0.80 -2.25 -1.37", "Ir 1.59 2.25 0.00", "Ir -1.59 -2.25 0.00", "Ir 1.56 2.21 2.70", "Ir -1.56 -2.21 -2.70", "Ir 1.56 2.21 -2.70", "Ir -1.56 -2.21 2.70", "Ir -3.12 2.21 0.00", "Ir 3.12 -2.21 0.00"]}}, "run_times": ["PBEsol relaxation of the host alone in the dipole's cell, with a search for lower electronic states, in our DFT code (630 atoms): 256 s on one H200.", "a search of a defect's sites and shapes, with the learned potential PET-MAD, 2 runs (243 to 630 atoms): 143 to 192 s each on 16 vCPUs (AMD EPYC).", "PBEsol relaxation of the defect in the dipole's cell, with a search for lower electronic states, in our DFT code, 5 runs (630 atoms): 205 to 235 s each on one H100.", "PBEsol single point of the host alone in the dipole's cell, on a finer mesh, in our DFT code, 2 runs (630 atoms): 245 to 369 s each on one H200.", "PBEsol single point of the defect in the dipole's cell, on a finer mesh, in our DFT code, which lacked memory, which ended unfinished: 607 s on 32 vCPUs (AMD EPYC).", "PBEsol single point of the defect in the dipole's cell, on a finer mesh, in our DFT code (630 atoms): 239 s on one H100.", "r²SCAN single point of the defect in the dipole's cell, with a search for lower electronic states, in our DFT code (630 atoms): 304 s on one H100.", "r²SCAN single point of the host alone in the dipole's cell, with a search for lower electronic states, in our DFT code (630 atoms): 294 s on one H200.", "RPBE single point of the defect in the dipole's cell, with a search for lower electronic states, in our DFT code (630 atoms): 180 s on one H100.", "RPBE single point of the host alone in the dipole's cell, with a search for lower electronic states, in our DFT code (630 atoms): 198 s on one H200.", "PBEsol relaxation of the host alone in the perfect supercell, with a search for lower electronic states, in our DFT code (243 atoms): 751 s on 16 vCPUs (AMD EPYC).", "PBEsol relaxation of the defect in the perfect supercell, with a search for lower electronic states, in our DFT code (243 atoms): 1,282 s on 16 vCPUs (AMD EPYC).", "PBEsol single point of the host alone in the perfect supercell, on a finer mesh, in our DFT code (243 atoms): 41 s on one H200.", "PBEsol single point of the defect in the perfect supercell, on a finer mesh, in our DFT code (243 atoms): 65 s on one H200.", "r²SCAN single point of the defect in the perfect supercell, with a search for lower electronic states, in our DFT code (243 atoms): 1,690 s on 16 vCPUs (AMD EPYC).", "r²SCAN single point of the host alone in the perfect supercell, with a search for lower electronic states, in our DFT code (243 atoms): 1,219 s on 16 vCPUs (AMD EPYC).", "RPBE single point of the defect in the perfect supercell, with a search for lower electronic states, in our DFT code (243 atoms): 1,054 s on 16 vCPUs (AMD EPYC).", "RPBE single point of the host alone in the perfect supercell, with a search for lower electronic states, in our DFT code (243 atoms): 890 s on 16 vCPUs (AMD EPYC)."]}